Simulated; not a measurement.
{"material": "P-3m1 Hf₂N₂S(01-11) on P2₁/m ZrS₃(001)", "family": "junctions of semiconductors and insulators", "design": {"substrate": "ZrS3", "film": "Hf2N2S", "fit": 1}, "method": "One abrupt interface between two stoichiometric slabs in vacuum, at 0 K, with the film strained to the substrate. Indices are on the axes of each space group's standard setting. Each crystal was relaxed beforehand in r²SCAN+rVV10 in VASP. The learned potential PET-MAD ranked its faces and endings, and with D3 chose the arrangement, and but for magnetic metals and some other magnets set the film's thinning and inner displacements and each slab's far face, which DFT holds as they are. r²SCAN+rVV10 in our DFT code (PAW, 480 eV, dipole correction) relaxed up to 6 Å on each side of the interface, and the same atoms of each slab alone, for up to three pairs of endings. The values are those of the pair with the highest work of separation less the cost of its two cuts, which is the potential's less what the bare slabs gain in DFT. Band edges are those of the unstrained bulk crystals in HSE06, plus any spin–orbit shift from r²SCAN in VASP, lined up by the atoms' potentials in each slab's middle, and followed to the interface along any field there.", "check_against_measurements": {"summary": "The valence offsets were compared with published measurements on 103 pairs, whatever face was measured, and the conduction offsets on 40, many of them derived from measured gaps. They were 0.91 and 0.93 eV off (root mean square). Half of the valence offsets were within 0.38 eV, but 19 missed by over 1 eV, and the worst by 3.9 eV. Sorted afterwards, those with a face that is said to be made neutral by a partly filled plane, or with a warning of a field, did no better than predicting no change, and those with a gap of over 6 eV were about 1.2 eV off. The work and the dipole are unchecked. About a fifth of the library was added after this comparison: most of its magnets, ordered alloys and semimetals, every crystal of over 24 atoms, and those with Pr, Nd or a noble gas.", "properties": {"valence offset": {"bar": "missed, with a mean error in a change of 0.92 eV, against a bar of 0.35 and 1.76 for predicting no change", "least_change_taken_as_resolved": "0.95 eV"}, "conduction offset": {"bar": "missed, with a mean error in a change of 0.70 eV, against a bar of 0.35 and 1.42 for predicting no change", "least_change_taken_as_resolved": "0.95 eV"}}}, "warnings": ["Nothing tests how far the two crystals would react in time, or whether this interface could be grown. Other faces, endings or oxygen contents can give very different values."], "caution": "Some of these results are doubtful; see the notes after them.", "substrate": {"formula": "ZrS3", "space_group": "P2_1/m", "lattice_lengths_A": [5.143, 3.637, 9.022], "face": "(001)", "cells_in_the_ending": 1, "outer_planes_before_relaxing": "S₂, Zr at 1.6 Å, S at 2.5 Å", "on_the_relaxed_bare_face": "each element's outermost atom lies at a depth of 0.0 Å for S and 1.6 Å for Zr", "hse06_gap_eV": 1.97, "r2scan_rvv10_gap_without_spin_orbit_coupling_eV": 1.43, "spin_orbit_coupling_included": true, "bare_ionisation_energy_eV": 6.6, "bare_electron_affinity_eV": 4.64}, "film": {"formula": "Hf2N2S", "space_group": "P-3m1", "lattice_lengths_A": [3.571, 3.571, 6.394], "face": "(01-11)", "cells_in_the_ending": 1, "outer_planes_before_relaxing": "N, Hf₂S at 0.8 Å, N at 1.7 Å, N at 2.8 Å", "on_the_relaxed_bare_face": "each element's outermost atom lies at a depth of 0.0 Å for N, 0.6 Å for S and 0.7 Å for Hf", "note": "The lattice lengths are the unstrained crystal's, and the bare levels the strained film's.", "hse06_gap_eV": 1.75, "r2scan_rvv10_gap_without_spin_orbit_coupling_eV": 1.18, "spin_orbit_coupling_included": true, "bare_ionisation_energy_eV": 5.71, "bare_electron_affinity_eV": 3.96}, "fit": "3 cells of Hf₂N₂S(01-11) on 4 of ZrS₃(001), with [1-101] along [1-20], in 74.8 Å² and 216 atoms; the film is strained by +2.4% and −4.0% in the plane and +1.6% along its normal", "values": {"valence_offset_eV": 1.46, "conduction_offset_eV": 1.24, "work_of_separation_J_per_m2": 0.42, "shortest_distance_across_A": 3.05, "interface_dipole_eV": 0.56, "alignment": "staggered (type II), with the lower conduction edge in ZrS₃ and the higher valence edge in Hf₂N₂S"}, "standard_errors": {"valence_offset_eV": 0.2, "conduction_offset_eV": 0.2, "interface_dipole_eV": 0.2}, "definitions": {"valence_offset_eV": "The film's valence edge less the substrate's.", "conduction_offset_eV": "The film's conduction edge less the substrate's.", "work_of_separation_J_per_m2": "The energy to part the interface into two relaxed slabs, with the film still strained.", "shortest_distance_across_A": "The shortest distance between an atom of the substrate and one of the film.", "interface_dipole_eV": "How far joining raises the film's levels against the substrate's, from where a common vacuum level puts them.", "standard_errors": "Rough allowances for tied endings, a field in a slab, charge in r²SCAN's bands or a semimetal's gap on the k-mesh. They aren't statistical, and leave out the method's own error."}, "search": ["the learned potential PET-MAD, with D3's dispersion, relaxed 32 placings, and has a work of separation of 0.59 J/m² for this one", "ZrS₃ ends, before relaxing and in one cell of its face, in S₂, Zr at 1.6 Å, S at 2.5 Å", "Hf₂N₂S ends, before relaxing and in one cell of its face, in N, Hf₂S at 0.8 Å, N at 1.7 Å, N at 2.8 Å"], "other_endings": [], "bonding": "shortest distance across 3.05 Å (N–S, the film's atom first); contacts within 1.17 times their covalent radii and 0.7 Å of both atoms' shortest: Hf–S 2.7 per nm² at 3.05–3.06 Å", "structure": {"cell_A": [[7.273, 5.143, 0.0], [-7.273, 5.143, 0.0], [0.0, 0.0, 60.48]], "symbols": "S S Zr S S Zr S S S S Zr S S Zr S S S S Zr S S Zr S S S S Zr S S Zr S S S S Zr S S Zr S S S S Zr S S Zr S S S S Zr S S Zr S S S S Zr S S Zr S S S S Zr S S Zr S S S S Zr S S Zr S S S S Zr S S Zr S S S S Zr S S Zr S S N Hf S Hf N N Hf S Hf N N Hf S Hf N N Hf S Hf N N Hf S Hf N N Hf S Hf N N Hf S Hf N N Hf S Hf N N Hf S Hf N N Hf S Hf N N Hf S Hf N N Hf S Hf N N Hf S Hf N N Hf S Hf N N Hf S Hf N N Hf S Hf N N Hf S Hf N N Hf S Hf N N Hf S Hf N N Hf S Hf N N Hf S Hf N N Hf S Hf N N Hf S Hf N N Hf S Hf N", "substrate_atoms": 96, "positions_from_the_learned_potential_A": [[4.55, 5.06, 6.52], [-2.73, 7.12, 6.52], [-0.91, 6.09, 8.09], [-0.91, 8.66, 9.0], [-2.73, 6.08, 9.96], [4.55, 3.52, 10.87], [-0.91, 7.62, 12.43], [6.36, 4.54, 12.45], [-2.73, 6.23, 15.47], [-2.73, 8.29, 15.49], [-0.91, 7.25, 17.05], [6.36, 4.68, 17.94], [-2.73, 7.25, 18.92], [4.55, 4.68, 19.81], [-0.91, 8.78, 21.37], [-0.91, 5.7, 21.39], [-2.73, 7.39, 24.41], [4.55, 4.31, 24.43], [-0.91, 8.42, 25.99], [-0.89, 5.85, 26.9], [4.54, 3.27, 27.88], [-2.72, 5.85, 28.73], [6.3, 4.83, 30.43], [-0.98, 6.85, 30.44], [0.91, 5.06, 6.52], [0.9, 1.98, 6.52], [-4.55, 6.09, 8.09], [2.73, 3.52, 9.0], [0.91, 0.94, 9.96], [0.91, 3.52, 10.87], [2.73, 2.47, 12.43], [2.73, 4.54, 12.45], [0.91, 1.09, 15.47], [0.91, 3.15, 15.49], [2.73, 2.11, 17.05], [2.73, 4.68, 17.94], [0.91, 2.11, 18.92], [0.91, 4.68, 19.81], [2.73, 3.64, 21.37], [-4.55, 5.7, 21.39], [0.91, 2.25, 24.41], [0.91, 4.31, 24.43], [2.73, 3.27, 25.99], [-4.56, 5.86, 26.9], [0.92, 3.27, 27.89], [0.91, 0.68, 28.77], [2.71, 4.92, 30.44], [-4.56, 6.75, 30.45], [-6.36, 5.06, 6.52], [0.9, 7.12, 6.52], [2.73, 6.09, 8.09], [-4.55, 3.52, 9.0], [0.91, 6.08, 9.96], [0.91, 8.66, 10.87], [2.73, 7.62, 12.43], [-4.55, 4.54, 12.45], [0.91, 6.23, 15.47], [0.91, 8.29, 15.49], [2.73, 7.25, 17.05], [-4.55, 4.68, 17.94], [0.91, 7.25, 18.92], [-6.36, 4.68, 19.81], [-4.55, 3.64, 21.37], [2.73, 5.7, 21.39], [0.91, 7.39, 24.41], [0.91, 9.46, 24.43], [-4.55, 3.27, 25.99], [2.72, 5.84, 26.91], [0.89, 8.41, 27.87], [0.91, 5.86, 28.77], [-4.48, 4.71, 30.16], [2.78, 6.96, 30.19], [-2.73, 5.06, 6.52], [-2.73, 1.98, 6.52], [-0.91, 0.95, 8.09], [-0.91, 3.52, 9.0], [4.54, 6.08, 9.96], [-2.73, 3.52, 10.87], [-0.91, 2.47, 12.43], [-0.91, 4.54, 12.45], [4.55, 6.23, 15.47], [-2.73, 3.15, 15.49], [-0.91, 2.11, 17.05], [-0.91, 4.68, 17.94], [-2.73, 2.11, 18.92], [-2.73, 4.68, 19.81], [-0.91, 3.64, 21.37], [6.36, 5.7, 21.39], [-2.73, 2.25, 24.41], [-2.73, 4.31, 24.43], [-0.91, 3.27, 25.99], [-0.9, 0.7, 26.91], [-2.71, 3.27, 27.84], [4.56, 5.84, 28.73], [-0.9, 4.79, 30.31], [-0.91, 1.75, 30.32], [2.76, 4.93, 53.96], [1.86, 6.65, 53.24], [-0.65, 4.94, 53.27], [-2.71, 6.65, 52.91], [3.68, 6.65, 52.13], [1.17, 6.65, 51.23], [0.25, 4.93, 50.46], [-1.93, 6.65, 50.28], [3.12, 6.65, 50.14], [2.21, 4.94, 49.43], [-0.22, 4.93, 48.37], [-1.13, 6.65, 47.6], [3.95, 6.65, 47.49], [1.75, 4.94, 47.38], [0.84, 6.66, 46.61], [-1.6, 6.64, 45.54], [-2.51, 4.94, 44.77], [2.57, 4.94, 44.66], [0.37, 6.65, 44.56], [-0.54, 4.94, 43.78], [4.29, 6.64, 42.71], [3.39, 4.94, 41.94], [1.19, 6.65, 41.83], [-1.01, 4.94, 41.73], [-1.92, 6.66, 40.96], [2.91, 4.93, 39.89], [2.01, 6.65, 39.11], [-0.19, 4.94, 39.01], [-2.39, 6.65, 38.9], [3.98, 6.66, 38.13], [1.54, 6.65, 37.08], [0.63, 4.94, 36.33], [-1.57, 6.65, 36.25], [3.51, 6.65, 36.03], [2.58, 4.94, 35.3], [0.08, 4.94, 34.33], [-0.74, 6.66, 33.49], [4.38, 3.23, 33.37], [2.0, 4.93, 33.25], [1.12, 6.66, 32.62], [-4.52, 6.65, 53.96], [1.86, 3.22, 53.24], [-0.65, 1.51, 53.27], [-2.71, 3.22, 52.91], [3.68, 3.22, 52.13], [1.17, 3.22, 51.23], [0.25, 1.51, 50.46], [-1.93, 3.22, 50.28], [3.12, 3.22, 50.14], [-5.07, 6.65, 49.43], [-0.22, 1.5, 48.37], [-1.13, 3.22, 47.6], [3.95, 3.22, 47.49], [1.75, 1.51, 47.38], [0.84, 3.23, 46.61], [-1.6, 3.22, 45.54], [4.77, 6.65, 44.77], [-4.71, 6.65, 44.66], [0.37, 3.22, 44.56], [-0.54, 1.51, 43.78], [4.29, 3.22, 42.71], [-3.88, 6.65, 41.94], [1.19, 3.22, 41.83], [-1.01, 1.51, 41.73], [-1.92, 3.23, 40.96], [-4.36, 6.64, 39.89], [2.01, 3.22, 39.11], [-0.19, 1.51, 39.01], [-2.39, 3.22, 38.9], [3.98, 3.23, 38.13], [1.54, 3.22, 37.08], [0.63, 1.51, 36.33], [-1.57, 3.22, 36.25], [3.51, 3.22, 36.03], [-4.7, 6.66, 35.3], [0.08, 1.5, 34.33], [-0.75, 3.23, 33.54], [-2.89, 4.93, 33.37], [2.0, 1.52, 33.25], [1.07, 3.23, 32.58], [-4.52, 3.22, 53.96], [-5.42, 4.94, 53.24], [-0.65, 8.36, 53.27], [4.57, 4.93, 52.91], [-3.59, 4.93, 52.13], [-6.1, 4.94, 51.23], [0.25, 8.36, 50.46], [5.35, 4.93, 50.28], [-4.16, 4.94, 50.14], [2.21, 8.36, 49.43], [-0.22, 8.36, 48.37], [6.15, 4.94, 47.6], [-3.33, 4.94, 47.49], [1.75, 8.36, 47.38], [-6.43, 4.94, 46.61], [5.67, 4.93, 45.54], [-2.51, 8.36, 44.77], [2.57, 8.36, 44.66], [-6.91, 4.94, 44.56], [-0.54, 8.37, 43.78], [-2.98, 4.93, 42.71], [-3.88, 3.22, 41.94], [-6.08, 4.94, 41.83], [-1.01, 8.36, 41.73], [5.36, 4.94, 40.96], [-4.36, 3.22, 39.89], [-5.26, 4.94, 39.11], [-0.19, 8.36, 39.01], [4.88, 4.94, 38.9], [-3.29, 4.94, 38.13], [-5.73, 4.94, 37.08], [0.63, 8.37, 36.34], [5.7, 4.94, 36.25], [-3.76, 4.95, 36.03], [2.58, 8.37, 35.32], [0.08, 8.37, 34.34], [6.54, 4.93, 33.49], [4.38, 6.66, 33.38], [2.02, 8.37, 33.28], [-6.15, 4.93, 32.61]], "relaxed_positions_A": [[4.55, 5.06, 6.52], [-2.73, 7.12, 6.52], [-0.91, 6.09, 8.09], [-0.91, 8.66, 9.0], [-2.73, 6.08, 9.96], [4.55, 3.52, 10.87], [-0.91, 7.62, 12.43], [6.36, 4.54, 12.45], [-2.73, 6.23, 15.47], [-2.73, 8.29, 15.49], [-0.91, 7.25, 17.05], [6.36, 4.68, 17.94], [-2.73, 7.25, 18.92], [4.55, 4.68, 19.81], [-0.91, 8.78, 21.37], [-0.91, 5.7, 21.39], [-2.73, 7.39, 24.41], [4.55, 4.31, 24.43], [-0.91, 8.42, 25.99], [-0.9, 5.85, 26.88], [4.54, 3.27, 27.87], [-2.73, 5.85, 28.73], [6.32, 4.82, 30.34], [-0.95, 6.86, 30.34], [0.91, 5.06, 6.52], [0.9, 1.98, 6.52], [-4.55, 6.09, 8.09], [2.73, 3.52, 9.0], [0.91, 0.94, 9.96], [0.91, 3.52, 10.87], [2.73, 2.47, 12.43], [2.73, 4.54, 12.45], [0.91, 1.09, 15.47], [0.91, 3.15, 15.49], [2.73, 2.11, 17.05], [2.73, 4.68, 17.94], [0.91, 2.11, 18.92], [0.91, 4.68, 19.81], [2.73, 3.64, 21.37], [-4.55, 5.7, 21.39], [0.91, 2.25, 24.41], [0.91, 4.31, 24.43], [2.73, 3.27, 25.99], [-4.56, 5.86, 26.88], [0.92, 3.27, 27.87], [0.91, 0.69, 28.75], [2.7, 4.9, 30.42], [-4.57, 6.77, 30.43], [-6.36, 5.06, 6.52], [0.9, 7.12, 6.52], [2.73, 6.09, 8.09], [-4.55, 3.52, 9.0], [0.91, 6.08, 9.96], [0.91, 8.66, 10.87], [2.73, 7.62, 12.43], [-4.55, 4.54, 12.45], [0.91, 6.23, 15.47], [0.91, 8.29, 15.49], [2.73, 7.25, 17.05], [-4.55, 4.68, 17.94], [0.91, 7.25, 18.92], [-6.36, 4.68, 19.81], [-4.55, 3.64, 21.37], [2.73, 5.7, 21.39], [0.91, 7.39, 24.41], [0.91, 9.46, 24.43], [-4.55, 3.27, 25.99], [2.71, 5.84, 26.88], [0.89, 8.41, 27.85], [0.91, 5.85, 28.75], [-4.52, 4.73, 30.17], [2.75, 6.95, 30.19], [-2.73, 5.06, 6.52], [-2.73, 1.98, 6.52], [-0.91, 0.95, 8.09], [-0.91, 3.52, 9.0], [4.54, 6.08, 9.96], [-2.73, 3.52, 10.87], [-0.91, 2.47, 12.43], [-0.91, 4.54, 12.45], [4.55, 6.23, 15.47], [-2.73, 3.15, 15.49], [-0.91, 2.11, 17.05], [-0.91, 4.68, 17.94], [-2.73, 2.11, 18.92], [-2.73, 4.68, 19.81], [-0.91, 3.64, 21.37], [6.36, 5.7, 21.39], [-2.73, 2.25, 24.41], [-2.73, 4.31, 24.43], [-0.91, 3.27, 25.99], [-0.91, 0.7, 26.88], [-2.72, 3.27, 27.84], [4.55, 5.84, 28.73], [-0.91, 4.8, 30.28], [-0.91, 1.75, 30.28], [2.78, 4.94, 54.11], [1.88, 6.65, 53.39], [-0.63, 4.94, 53.42], [-2.69, 6.65, 53.06], [3.7, 6.65, 52.28], [1.19, 6.65, 51.37], [0.27, 4.94, 50.61], [-1.9, 6.65, 50.42], [3.14, 6.66, 50.29], [2.23, 4.94, 49.58], [-0.2, 4.93, 48.52], [-1.11, 6.65, 47.74], [3.97, 6.66, 47.64], [1.77, 4.94, 47.53], [0.86, 6.66, 46.76], [-1.58, 6.65, 45.69], [-2.48, 4.94, 44.92], [2.59, 4.94, 44.81], [0.39, 6.66, 44.7], [-0.52, 4.95, 43.93], [4.31, 6.65, 42.86], [3.41, 4.94, 42.09], [1.21, 6.66, 41.98], [-0.99, 4.94, 41.88], [-1.9, 6.66, 41.1], [2.93, 4.93, 40.03], [2.03, 6.65, 39.26], [-0.17, 4.94, 39.15], [-2.37, 6.66, 39.05], [4.0, 6.66, 38.28], [1.56, 6.66, 37.21], [0.66, 4.94, 36.48], [-1.56, 6.66, 36.36], [3.53, 6.65, 36.19], [2.63, 4.94, 35.42], [0.11, 4.94, 34.49], [-0.75, 6.66, 33.71], [4.44, 3.23, 33.37], [1.98, 4.93, 33.39], [1.09, 6.66, 32.72], [-4.5, 6.65, 54.11], [1.88, 3.23, 53.39], [-0.63, 1.51, 53.42], [-2.69, 3.22, 53.06], [3.7, 3.22, 52.28], [1.19, 3.23, 51.37], [0.27, 1.51, 50.61], [-1.9, 3.23, 50.42], [3.14, 3.23, 50.29], [-5.05, 6.65, 49.58], [-0.2, 1.51, 48.52], [-1.11, 3.23, 47.74], [3.97, 3.23, 47.64], [1.77, 1.51, 47.53], [0.86, 3.23, 46.76], [-1.58, 3.22, 45.69], [4.79, 6.65, 44.92], [-4.68, 6.66, 44.81], [0.39, 3.23, 44.7], [-0.52, 1.52, 43.93], [4.31, 3.22, 42.86], [-3.86, 6.65, 42.09], [1.21, 3.23, 41.98], [-0.99, 1.51, 41.88], [-1.9, 3.23, 41.1], [-4.34, 6.65, 40.03], [2.03, 3.23, 39.26], [-0.17, 1.51, 39.15], [-2.37, 3.23, 39.05], [4.0, 3.23, 38.28], [1.57, 3.23, 37.21], [0.66, 1.52, 36.48], [-1.56, 3.23, 36.36], [3.53, 3.23, 36.19], [-4.65, 6.66, 35.42], [0.11, 1.52, 34.48], [-0.75, 3.23, 33.7], [-2.83, 4.95, 33.35], [1.98, 1.53, 33.39], [1.06, 3.23, 32.69], [-4.5, 3.22, 54.11], [-5.4, 4.94, 53.39], [-0.63, 8.37, 53.42], [4.59, 4.94, 53.06], [-3.57, 4.94, 52.28], [-6.08, 4.94, 51.37], [0.27, 8.37, 50.61], [5.37, 4.94, 50.42], [-4.14, 4.94, 50.29], [2.23, 8.37, 49.58], [-0.2, 8.36, 48.52], [6.17, 4.94, 47.74], [-3.31, 4.94, 47.64], [1.77, 8.37, 47.53], [-6.41, 4.95, 46.76], [5.69, 4.93, 45.69], [-2.48, 8.37, 44.92], [2.59, 8.37, 44.81], [-6.89, 4.94, 44.7], [-0.52, 8.38, 43.93], [-2.96, 4.93, 42.86], [-3.86, 3.23, 42.09], [-6.06, 4.94, 41.98], [-0.99, 8.37, 41.88], [5.38, 4.95, 41.1], [-4.34, 3.22, 40.03], [-5.24, 4.94, 39.26], [-0.17, 8.37, 39.15], [4.9, 4.94, 39.05], [-3.27, 4.95, 38.28], [-5.71, 4.94, 37.21], [0.66, 8.37, 36.49], [5.71, 4.94, 36.36], [-3.75, 4.95, 36.19], [2.63, 8.37, 35.43], [0.12, 8.37, 34.49], [6.53, 4.94, 33.7], [4.44, 6.66, 33.36], [1.98, 8.37, 33.42], [-6.18, 4.94, 32.72]], "largest_force_eV_per_A": 0.028}, "notes_on_the_results": {"warnings": ["In r²SCAN's narrower gaps the two crystals' bands overlap, so charge that passes between them may make the offsets too small."]}, "run_times": ["structure search with the learned potential PET-MAD and D3 (216 atoms): 215 s on 16 vCPUs (AMD EPYC).", "r²SCAN+rVV10 potentials and edges of a bulk crystal in our DFT code, 2 runs (5 to 8 atoms): 5 to 8 s each on 16 vCPUs (AMD EPYC).", "HSE06 band edges of a bulk crystal in our DFT code, 2 runs (5 to 8 atoms): 7 to 9 s each on 16 vCPUs (AMD EPYC).", "r²SCAN+rVV10 relaxation of a slab in our DFT code, 3 runs (96 to 216 atoms): 58 to 870 s each on 16 vCPUs (AMD EPYC, Intel Xeon).", "r²SCAN+rVV10 single point of a slab in our DFT code (216 atoms): 537 s on 60 vCPUs (Intel Xeon).", "r²SCAN+rVV10 single point of a slab in our DFT code, 2 runs (96 to 120 atoms): 73 to 356 s each on 16 vCPUs (AMD EPYC, Intel Xeon)."]}